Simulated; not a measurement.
{"formula": "Tl4UO2(PO4)2", "space_group": "P4_2/nmc", "property": "orbital make-up of the electronic states", "method": {"name": "r²SCAN, with Löwdin's projections of the states", "program": "our DFT code", "known_error": "In our tests on 61 crystals, our DFT code and VASP agreed within 0.05 eV on a centre and 1 point on a share nine times in ten, but another choice of orbitals often changes a share by 10 to 60% of itself, and typically moves a centre by 0.1 eV, or by 0.3 for an early metal's d and 0.7 for a metal's p."}, "notes": ["Our DFT code projects the states on free atoms' orbitals, made orthogonal by Löwdin's method, and our own script averages over energy, so counts and shares are approximate.", "A shell's centre is the mean energy of the middle 80% of its filled states, over all its element's atoms, and its marks are the means around their 10% and 90% points. Its count includes its share of the bonds, so a formally empty shell has one too.", "What a shell has below the lowest energy that is counted, as in the 2s bands of N, O and F, is left out, so its count can be short.", "Energies are from the valence-band top, and states are counted down to −12 eV, or −17 for Tl 6s. A shell may have gaps between its marks, so its centre is a mean and needn't be a level. Weight in a distant band can pull a mark far out, and the centre too.", "In reality the 5f states of U are much changed by spin–orbit coupling and by correlation, which are left out, so their figures are only a rough guide.", "The shares of the highest filled and the lowest empty state are means over any states that are degenerate with them. Those within 0.3 eV can differ, since a flatter band nearby can outweigh that state.", "The rest of the states lies in shells that aren't named, such as most elements' outer s, or in no orbital, as between the atoms. Most metals' empty p shells aren't projected on, so their neighbours' counts and shares take in part of that weight.", "The d shell of U is wide enough to take in part of the neighbours' states, so its weight in the filled states can be too high.", "These states are calculated without spin–orbit coupling, which would split Tl 6p.", "The remaining notes are on the crystal's structure and ground state.", "Where empty 5f levels set the gap, that in r²SCAN can be far narrower than a hybrid functional's, and we haven't tested it against measurement.", "With spin–orbit coupling a gap in r²SCAN is usually too narrow, so it needn't be nearer the real one than the gap without."], "caution": "The crystal's structure or ground state is in some doubt; see the notes after the results.", "values": {"filled_shells": {"Tl 6s": {"electrons_per_atom": 1.8, "centre_eV": -2.76, "lower_mark_eV": -5.3, "upper_mark_eV": -0.4}, "Tl 6p": {"electrons_per_atom": 0.5, "centre_eV": -3.26, "lower_mark_eV": -5.8, "upper_mark_eV": -0.9}, "U 6d": {"electrons_per_atom": 1.7, "centre_eV": -4.0, "lower_mark_eV": -6.6, "upper_mark_eV": -2.2}, "U 5f": {"electrons_per_atom": 2.5, "centre_eV": -2.24, "lower_mark_eV": -4.3, "upper_mark_eV": -0.7}, "P 3p": {"electrons_per_atom": 1.1, "centre_eV": -5.0, "lower_mark_eV": -5.9, "upper_mark_eV": -2.7}, "O 2p": {"electrons_per_atom": 4.8, "centre_eV": -2.75, "lower_mark_eV": -5.8, "upper_mark_eV": -0.6}}, "shares_within_0.3_eV_of_the_valence_band_top_percent": {"O 2p": 70, "Tl 6s": 24, "U 5f": 3, "Tl 6p": 1, "the rest": 2}, "shares_within_0.3_eV_of_the_conduction_band_bottom_percent": {"U 5f": 96, "O 2p": 2, "the rest": 1}, "shares_of_the_highest_filled_state_percent": {"O 2p": 67, "Tl 6s": 30, "U 5f": 1, "the rest": 1}, "shares_of_the_lowest_empty_state_percent": {"U 5f": 99}}, "structure": {"origin_choice": 2, "cell": {"a": 6.939, "c": 12.388}, "sites": [["Tl", "8g", 0.25, 0.0008, 0.5772], ["U", "2a", 0.75, 0.25, 0.75], ["P", "4d", 0.25, 0.25, 0.3335], ["O", "4c", 0.75, 0.25, 0.6021], ["O", "8g", 0.25, 0.068, 0.9027], ["O", "8g", 0.25, 0.0736, 0.2543]], "relaxed_in": "r²SCAN", "starting_structure": "a guess, made by putting other elements into another crystal's structure, and relaxing or resizing it with learned potentials"}, "ground_state": {"method": "r²SCAN", "program": "our DFT code", "energy_above_hull_meV_per_atom": 0, "magnetic_order": "none"}, "notes_on_the_results": {"notes": ["The remaining notes are on the crystal's structure and ground state.", "The ground state's band edges weren't searched for again with spin–orbit coupling, so its gap with that may be too wide."]}, "run_times": {"this_property": ["Our DFT code, r²SCAN single point with density of states (34 atoms, 48 k-points, 320-point k-mesh for the density of states): 53 s on 16 vCPUs (Intel Xeon)."]}}